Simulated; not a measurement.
{"formula": "Ba2GeS3F2", "space_group": "Pnma", "property": "effective masses", "method": {"name": "r²SCAN without spin–orbit coupling or phonons, as the bare bands' conductivity masses, averaged over each edge's carriers at 300 K", "program": "The DFT code and BoltzTraP2 26.3.1", "known_error": "In our tests against HSE06 with spin–orbit coupling, r²SCAN's mean masses were 8% off for the electrons of 12 semiconductors and 13% off for the holes of nine, which were mostly too light."}, "notes": ["A carrier's mass is the harmonic mean over directions.", "The distance to the next band is the least at one k-point, among the states within 0.1 eV of the edge.", "Coordinates of k are in the reciprocal axes of the conventional cell.", "The remaining notes are on the crystal's structure and ground state.", "The gap in r²SCAN is typically 20 to 30% too narrow, by our tests."], "structure": {"cell": {"a": 6.12, "b": 18.855, "c": 6.389}, "sites": [["Ba", "8d", 0.2467, 0.0786, 0.0035], ["Ge", "4c", 0.3378, 0.25, 0.4035], ["S", "4c", 0.2163, 0.25, 0.0664], ["S", "8d", 0.2451, 0.1458, 0.5197], ["F", "8d", 0.0011, 0.0014, 0.7472]], "relaxed_in": "r²SCAN", "starting_structure": "a guess, made by putting other elements into another crystal's structure, and relaxing or resizing it with learned potentials"}, "values": {"electron_mass_mₑ": 2.1, "electron_masses_by_direction_mₑ": {"along a": 1.0, "along c": 2.5, "along b": 16}, "electron_density_of_states_mass_mₑ": 4.6, "effective_density_of_conduction_states_at_300_K_per_cm3": 2.5e+20, "conduction_bottom_at": "near k = (0.42, 0, 0.43)", "distance_to_the_next_conduction_band_eV": 0.0, "hole_mass_mₑ": 1.6, "hole_masses_by_direction_mₑ": {"along a": 0.65, "along c": 3.3, "along b": 29}, "hole_density_of_states_mass_mₑ": 2.9, "effective_density_of_valence_states_at_300_K_per_cm3": 1.3e+20, "valence_top_at": "Γ", "distance_to_the_next_valence_band_eV": 0.0}, "ground_state": {"method": "r²SCAN", "program": "dft", "energy_above_hull_meV_per_atom": 0, "magnetic_order": "none"}, "run_times": {"this_property": ["r²SCAN single point with band energies, 6 runs (32 atoms, 12 k-points): from 17 s (bands at 24 k-points) to 77 s (bands at 320 k-points) on 16 vCPUs (AMD EPYC), summing to 5.2 min.", "r²SCAN single point with band energies (32 atoms, 12 k-points, bands at 1 k-point): 17 s on 4 vCPUs (AMD EPYC).", "BoltzTraP2, band interpolation and Boltzmann transport (32 atoms, 15 bands, 459 irreducible k-points): 11 s on 4 vCPUs (AMD EPYC).", "Together these used 85 vCPU-minutes."]}}